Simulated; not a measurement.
{"material": "One layer of InSe on one polar layer of α-In₂Se₃, in both of its polarities", "series": ["One layer of a semiconductor on one of α-In₂Se₃: the semiconductor, and with it the polar layer's strain changes", "One layer of InSe on one polar layer: the polar layer, and with it that layer's strain changes"], "method": "Plane-wave PAW DFT in VASP, with static nuclei and a dipole correction, for a free-standing stack. It's relaxed in r²SCAN+rVV10 at 380 eV and 9×9 k-points, and again in each of rev-vdW-DF2 and optB86b-vdW, on that method's own lattice. The cell has 1×1 of the semiconductor, on its own lattice, over 1×1 of the polar layer, which is strained to fit it. Their lattices are 0° apart. HSE06-D3(BJ) gives single points on the r²SCAN+rVV10 structures, at 350 eV and 6×6 k-points. Levels are generalised Kohn–Sham ones, on the mesh and the lines of symmetry, or for HSE06 on its mesh and at the main method's edges and valleys. Spin–orbit coupling is left out unless it's named, and starts with spin were tried in r²SCAN+rVV10. Each layer's type of structure is assumed, and it may never have been made in that form. In each polarity, every registry in which the layers share a threefold axis was roughly relaxed in rev-vdW-DF2, with the semiconductor as it is and turned by 60°, and all methods take the lowest. No lower symmetry was tried. The FFT grids are set by hand, so that compared runs share them, and VASP warns wherever one is under its accurate size.", "definitions": "The binding energy is against the layers alone on the same lattice, per area of one interface, and a spacing is between the facing planes of atoms. The potential's step is the electrostatic potential in the vacuum above less that below, and so is positive where the dipole points up. An electron's vacuum level is that much higher below than above. The polarisation is the dipole per area, which is ε₀ times the step. The moved electrons are those that cross the middle of a gap as the layers are put together. A layer's edge is its highest filled or lowest empty state that lies mostly on its atoms, and is null if under 70% of that state does, if it may be a nearly free state, if the filled and empty bands cross, or if none was among the calculated bands.", "known_errors": ["These junctions weren't checked against measurements. The polar layer's strain moves its band edges, and a real junction would have a moiré in its place.", "These methods' gaps, HSE06's included, are usually under a free layer's quasiparticle gap, so they can close the gap, and move charge across it, where a real junction wouldn't."], "layers_from_the_bottom": [{"layer": "α-In₂Se₃", "structure": "of α-In₂Se₃'s type", "r²SCAN+rVV10": {"own_lattice_constant_A": 4.028, "strain_percent": -0.56, "size_of_its_own_step_V": 1.373}}, {"layer": "InSe", "structure": "of GaSe's type", "r²SCAN+rVV10": {"own_lattice_constant_A": 4.005, "strain_percent": 0.0, "size_of_its_own_step_V": 0.0}}], "polarities": {"its dipole towards the semiconductor, which lies on its fourfold side": {"binding_energy_meV_per_A2": {"r²SCAN+rVV10": 14.89}, "spacing_A": {"r²SCAN+rVV10": 3.1, "rev-vdW-DF2": 2.95, "optB86b-vdW": 2.96}, "potential's_step_V": {"r²SCAN+rVV10": 1.363, "rev-vdW-DF2": 1.16, "optB86b-vdW": 1.171, "HSE06-D3(BJ)": 1.404}, "electrons_moved_up_to_the_semiconductor_1e12_per_cm2": {"r²SCAN+rVV10": [0.22]}, "gap_eV": {"r²SCAN+rVV10": 0.905, "rev-vdW-DF2": 0.417, "optB86b-vdW": 0.458, "HSE06": 1.251}, "valence_and_conduction_edges_against_the_vacuum_above_eV": {"r²SCAN+rVV10": [-5.306, -4.401], "rev-vdW-DF2": [-5.285, -4.869], "optB86b-vdW": [-5.229, -4.771], "HSE06": [-5.518, -4.267]}, "their_places": {"r²SCAN+rVV10": ["0.26 of the way from Γ to M, with 100% and 0% on the layers from the bottom", "Γ, with 39% and 61% on the layers from the bottom"], "rev-vdW-DF2 with spin–orbit coupling": ["Γ, with 100% and 0% on the layers from the bottom", "Γ, with 40% and 60% on the layers from the bottom"], "HSE06": ["0.26 of the way from Γ to M, with 100% and 0% on the layers from the bottom", "Γ, with 38% and 62% on the layers from the bottom"]}, "alignment": {"r²SCAN+rVV10": "mixed, with the valence edge on the polar layer and the conduction edge on both", "rev-vdW-DF2": "mixed, with the valence edge on the polar layer and the conduction edge on both", "rev-vdW-DF2 with spin–orbit coupling": "mixed, with the valence edge on the polar layer and the conduction edge on both", "optB86b-vdW": "mixed, with the valence edge on the polar layer and the conduction edge on both", "HSE06": "mixed, with the valence edge on the polar layer and the conduction edge on both"}, "semiconductor's_valence_and_conduction_edges_over_the_polar_layer's_eV": {"r²SCAN+rVV10": [null, null], "rev-vdW-DF2": [null, null], "rev-vdW-DF2 with spin–orbit coupling": [null, null], "optB86b-vdW": [null, null], "HSE06": [null, null]}, "semiconductor's_edges_against_the_vacuum_below_the_polar_layer_eV": {"r²SCAN+rVV10": [null, null], "rev-vdW-DF2": [null, null], "rev-vdW-DF2 with spin–orbit coupling": [null, null], "optB86b-vdW": [null, null], "HSE06": [null, null]}}, "its dipole away from the semiconductor, which lies on its sixfold side": {"binding_energy_meV_per_A2": {"r²SCAN+rVV10": 15.6}, "spacing_A": {"r²SCAN+rVV10": 3.07, "rev-vdW-DF2": 2.91, "optB86b-vdW": 2.92}, "potential's_step_V": {"r²SCAN+rVV10": -1.28, "rev-vdW-DF2": -1.017, "optB86b-vdW": -1.04, "HSE06-D3(BJ)": -1.342}, "electrons_moved_up_to_the_semiconductor_1e12_per_cm2": {"r²SCAN+rVV10": [-1.99]}, "gap_eV": {"r²SCAN+rVV10": 0.797, "rev-vdW-DF2": 0.464, "rev-vdW-DF2 with spin–orbit coupling": 0.456, "optB86b-vdW": 0.512, "HSE06": 1.097}, "valence_and_conduction_edges_against_the_vacuum_above_eV": {"r²SCAN+rVV10": [-6.113, -5.316], "rev-vdW-DF2": [-5.959, -5.495], "rev-vdW-DF2 with spin–orbit coupling": [-5.931, -5.475], "optB86b-vdW": [-5.94, -5.428], "HSE06": [-6.341, -5.243]}, "their_places": {"r²SCAN+rVV10": ["0.26 of the way from Γ to K, with 18% and 82% on the layers from the bottom", "Γ, with 90% and 10% on the layers from the bottom"], "rev-vdW-DF2 with spin–orbit coupling": ["0.27 of the way from Γ to K, with 25% and 75% on the layers from the bottom", "Γ, with 78% and 22% on the layers from the bottom"], "HSE06": ["0.26 of the way from Γ to K, with 17% and 83% on the layers from the bottom", "Γ, with 92% and 8% on the layers from the bottom"]}, "alignment": {"r²SCAN+rVV10": "staggered, with the valence edge on the semiconductor and the conduction edge on the polar layer", "rev-vdW-DF2": "staggered, with the valence edge on the semiconductor and the conduction edge on the polar layer", "rev-vdW-DF2 with spin–orbit coupling": "staggered, with the valence edge on the semiconductor and the conduction edge on the polar layer", "optB86b-vdW": "staggered, with the valence edge on the semiconductor and the conduction edge on the polar layer", "HSE06": "staggered, with the valence edge on the semiconductor and the conduction edge on the polar layer"}, "semiconductor's_valence_and_conduction_edges_over_the_polar_layer's_eV": {"r²SCAN+rVV10": [0.485, null], "rev-vdW-DF2": [0.366, null], "rev-vdW-DF2 with spin–orbit coupling": [0.318, null], "optB86b-vdW": [0.35, null], "HSE06": [0.527, null]}, "semiconductor's_edges_against_the_vacuum_below_the_polar_layer_eV": {"r²SCAN+rVV10": [-4.832, null], "rev-vdW-DF2": [-4.942, null], "rev-vdW-DF2 with spin–orbit coupling": [-4.924, null], "optB86b-vdW": [-4.901, null], "HSE06": [-4.999, null]}}}, "changes_as_the_dipole_turns_towards_the_semiconductor": {"energy_meV_per_A2": {"r²SCAN+rVV10": 0.71, "rev-vdW-DF2": 1.08, "optB86b-vdW": 0.96, "HSE06-D3(BJ)": 1.09}, "methods_agree_on_the_lower_polarity": "yes", "potential's_step_V": {"r²SCAN+rVV10": 2.643, "rev-vdW-DF2": 2.176, "optB86b-vdW": 2.211, "HSE06-D3(BJ)": 2.746}, "mean_electrostatic_potential_at_the_semiconductor's_atoms_over_the_polar_layer's_V": {"r²SCAN+rVV10": 1.286, "rev-vdW-DF2": 1.032, "rev-vdW-DF2 with spin–orbit coupling": 1.022, "optB86b-vdW": 1.053, "HSE06": 1.346}}, "r²SCAN+rVV10_structure_with_the_dipole_towards_the_semiconductor": {"cell_A": [[3.4685, -2.0026, 0.0], [3.4685, 2.0026, 0.0], [0.0, 0.0, 30.0]], "fractional_positions": {"Se": "0.3333 0.3333 0.2465; 0.6667 0.6667 0.3471; 0.3333 0.3333 0.4726; 0.0000 0.0000 0.5759; 0.0000 0.0000 0.7541", "In": "0.0000 0.0000 0.2906; 0.6667 0.6667 0.4307; 0.6667 0.6667 0.6185; 0.6667 0.6667 0.7115"}}, "run_times": ["r²SCAN+rVV10 relaxation in VASP, 7 runs (4 to 9 atoms): 115 to 636 s each on 8 vCPUs (AMD EPYC, Intel Xeon).", "rev-vdW-DF2 relaxation in VASP, 17 runs (4 to 9 atoms): 65 to 220 s each on 8 vCPUs (AMD EPYC, Intel Xeon).", "r²SCAN+rVV10 single point and bands in VASP, 2 runs (9 atoms): 175 to 189 s each on 16 vCPUs (AMD EPYC).", "r²SCAN+rVV10 single points in VASP (4 atoms): 145 s on 8 vCPUs (Intel Xeon).", "rev-vdW-DF2 single point and bands in VASP, 2 runs (9 atoms): 149 to 160 s each on 8 vCPUs (AMD EPYC).", "rev-vdW-DF2 single point and bands with spin–orbit coupling in VASP, 2 runs (9 atoms): 328 to 765 s each on 16 vCPUs (AMD EPYC).", "rev-vdW-DF2 single points in VASP (4 atoms): 192 s on 8 vCPUs (AMD EPYC).", "optB86b-vdW relaxation in VASP, 5 runs (4 to 9 atoms): 78 to 238 s each on 8 vCPUs (AMD EPYC, Intel Xeon).", "optB86b-vdW single point and bands in VASP, 2 runs (9 atoms): 100 to 117 s each on 8 vCPUs (Intel Xeon).", "optB86b-vdW single points in VASP (4 atoms): 81 s on 8 vCPUs (Intel Xeon).", "r²SCAN+rVV10 single points with spin in VASP, 2 runs (9 atoms): 457 to 624 s each on 8 vCPUs (AMD EPYC, Intel Xeon).", "r²SCAN+rVV10 single points of the layers, together and alone, in VASP, 2 runs (9 atoms): 281 to 304 s each on 8 vCPUs (AMD EPYC, Intel Xeon).", "HSE06-D3(BJ) single point in VASP, 2 runs (9 atoms): 447 to 724 s each on 32 vCPUs (AMD EPYC)."]}